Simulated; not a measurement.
{"formula": "KNbO2F2", "space_group": "P2_1/m", "property": "effective masses", "method": {"name": "r²SCAN without spin–orbit coupling or phonons, as the bare bands' conductivity masses, averaged over each edge's carriers at 300 K", "program": "The DFT code and BoltzTraP2 26.3.1", "known_error": "We have no test on bands as narrow as its holes', whose masses depend strongly on the functional, and whose real carriers often hop as small polarons, while in our tests the electrons' masses of 12 semiconductors were 8% off HSE06's."}, "notes": ["A carrier's mass is the harmonic mean over directions.", "The distance to the next band is the least at one k-point, among the states within 0.1 eV of the edge.", "Values are capped at 50 mₑ. A heavier mass is only rough, and the interpolation's noise can make it far too light.", "Coordinates of k are in the reciprocal axes of the conventional cell.", "The remaining notes are on the crystal's structure and ground state.", "In a wide-gap oxide of Ti, V, Nb, Ta, Mo or W, the gap in r²SCAN is typically 0 to 15% below the measured edge of absorption, by our tests."], "caution": "Some of these results are doubtful; see the notes after them.", "structure": {"cell": {"a": 4.011, "b": 5.913, "c": 8.15, "beta": 103.77}, "sites": [["K", "2e", 0.3317, 0.25, 0.6476], ["Nb", "2e", 0.0216, 0.25, 0.1529], ["O", "2a", 0, 0, 0], ["O", "2e", 0.5813, 0.25, 0.1689], ["F", "4f", 0.1699, 0.031, 0.3458]], "relaxed_in": "r²SCAN", "starting_structure": "a guess, made by putting other elements into another crystal's structure, and relaxing or resizing it with learned potentials"}, "values": {"electron_mass_mₑ": 1.3, "electron_masses_by_direction_mₑ": {"along b": 0.44, "along a": 15, "normal to the ab plane": "over 50"}, "electron_density_of_states_mass_mₑ": 5.2, "effective_density_of_conduction_states_at_300_K_per_cm3": 2.9e+20, "conduction_bottom_at": "zone-boundary point k = (0, 0, 0.5)", "distance_to_the_next_conduction_band_eV": 0.2, "hole_mass_mₑ": 4.3, "hole_masses_by_direction_mₑ": {"along a": 1.6, "along b": 13, "normal to the ab plane": "over 50"}, "hole_density_of_states_mass_mₑ": 7.8, "effective_density_of_valence_states_at_300_K_per_cm3": 5.4e+20, "valence_top_at": "zone-boundary point k = (0.5, 0, 0)", "distance_to_the_next_valence_band_eV": 0.0}, "ground_state": {"method": "r²SCAN", "program": "dft", "energy_above_hull_meV_per_atom": 0, "magnetic_order": "none"}, "notes_on_the_results": {"notes": ["Electrons, whose edge lies at the zone-boundary point k = (0, 0, 0.5): 0.44 mₑ along b, 14.9 along a and 400 normal to the ab plane, with a harmonic mean of 1.29. Their density-of-states mass, with all bands and valleys, is 5.16 mₑ. At the edge's own wavevector, the next band lies 0.32 eV higher. Among the states within 0.1 eV of the edge, that vertical distance falls to about 0.20 eV.", "Holes, whose edge lies at the zone-boundary point k = (0.5, 0, 0): 1.60 mₑ along a, 13.3 along b and 2900 normal to the ab plane, with a harmonic mean of 4.28. Their density-of-states mass, with all bands and valleys, is 7.77 mₑ. At the edge's own wavevector, the next band lies 0.15 eV lower. Among the states within 0.1 eV of the edge, that vertical distance falls to zero.", "HSE06 puts the conduction bottom at Γ, so the electrons' masses may differ from these.", "The remaining notes are on the crystal's structure and ground state.", "The crystal's relaxation began in space group P2_1/c with 24 atoms in the primitive cell, and ended within 0.03 Å of the higher symmetry of space group P2_1/m."]}, "run_times": {"this_property": ["r²SCAN single point with band energies, 5 runs (12 atoms, 48 k-points): from 4 s (bands at 91 k-points) to 15 s (bands at 259 k-points) on 16 vCPUs, summing to 47 s.", "r²SCAN single point with band energies (12 atoms, 48 k-points, bands at 1 k-point): 9 s on 4 vCPUs (Intel Xeon).", "BoltzTraP2, band interpolation and Boltzmann transport (12 atoms, 5 bands, 606 irreducible k-points): 8 s on 4 vCPUs (AMD EPYC).", "Together these used 14 vCPU-minutes."]}}